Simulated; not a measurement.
{"series": "The wires of Os (hcp) along [2-1-10]", "what_changes": "the diameter, and with it the cross-section's shape and any surplus element", "about": "These values are gathered from the members' own records, and the series may have further members that aren't given here. A pair of members is compared in the methods that have both. The methods disagree on it if two put it in opposite orders, each by more than any stated margin, and it's otherwise too close to tell if one is within that margin. Signs are counted likewise. A percentage is null where the mean size is within the margin. Agreement between methods doesn't show that they're right.", "quantities": [{"quantity": "the ballistic conductance per area along [2-1-10], in 1/(fΩ m²)", "methods_and_checks": [{"for": ["0.44 nm, of Os3", "2.12 nm, of Os69"], "about": "Plane-wave DFT in VASP, for perfect, free-standing cuts through the crystal, relaxed in r²SCAN in their shortest repeat, and scaled to each other method's lattice. Sizes are nominal. The ballistic conductance counts the open channels at 300 K, and isn't a resistivity. It hasn't been checked against measurements."}, {"for": ["0.63 nm, of Os6", "0.81 nm, of Os10", "0.96 nm, of Os14", "1.23 nm, of Os23", "1.53 nm, of Os36"], "about": "Plane-wave DFT in VASP, for perfect, free-standing cuts through the crystal, relaxed in r²SCAN in their shortest repeat, and scaled to each other method's lattice. PBEsol+SOC has spin–orbit coupling. Sizes are nominal. The ballistic conductance counts the open channels at 300 K, and isn't a resistivity. It hasn't been checked against measurements."}], "members": [{"member": "0.44 nm, of Os3", "note": "It has moments in r²SCAN, unlike the bulk in these runs. r²SCAN tends to overestimate a metal's moments, so they may be too large or spurious. In r²SCAN two starts ended in different states of the spins, and this is the lowest that we found. In r²SCAN a start from larger moments didn't settle or gave no result.", "r²SCAN": 0.829, "PBEsol": 1.28, "RPBE": 1.24}, {"member": "0.63 nm, of Os6", "note": "The largest moment in r²SCAN was 0.20 μB in the relaxation, and 0.04 μB in a final run from those moments, with a narrower smearing and denser k-points, so the moments are unsure. In r²SCAN two starts ended in different states of the spins. ", "r²SCAN": 1.2, "PBEsol": 1.4, "RPBE": 1.29, "PBEsol+SOC": 1.56}, {"member": "0.81 nm, of Os10", "note": "It has moments in r²SCAN, unlike the bulk in these runs. r²SCAN tends to overestimate a metal's moments, so they may be too large or spurious. The methods differ by over half on the largest moment, which is part of their spread. Its moments gain only 24 meV, on few k-points, and weren't checked on denser ones, which removed some such gains in other wires.", "r²SCAN": 1.35, "PBEsol": 1.58, "RPBE": 1.54, "PBEsol+SOC": 1.29}, {"member": "0.96 nm, of Os14", "note": "It has moments in r²SCAN, unlike the bulk in these runs. r²SCAN tends to overestimate a metal's moments, so they may be too large or spurious. The methods differ by over half on the largest moment, which is part of their spread. In r²SCAN two starts ended in different states of the spins, and this is the lowest that we found.", "r²SCAN": 1.59, "PBEsol": 1.72, "RPBE": 1.66, "PBEsol+SOC": 1.44}, {"member": "1.23 nm, of Os23", "note": "It has moments in r²SCAN, unlike the bulk in these runs. r²SCAN tends to overestimate a metal's moments, so they may be too large or spurious. The methods differ by over half on the largest moment, which is part of their spread. Its moments gain only 6 meV, on few k-points, and weren't checked on denser ones, which removed some such gains in other wires.", "r²SCAN": 1.38, "PBEsol": 1.4, "RPBE": 1.36, "PBEsol+SOC": 1.29}, {"member": "1.53 nm, of Os36", "r²SCAN": 1.42, "PBEsol": 1.47, "RPBE": 1.41, "PBEsol+SOC": 1.31}, {"member": "2.12 nm, of Os69", "r²SCAN": 1.21, "PBEsol": 1.23, "RPBE": 1.19}], "agreement": {"margin": 0.04, "all methods": {"on_each_member's_sign": {"agree": 7, "disagree": 0}, "on_each_pair's_order": {"agree": 12, "disagree": 6, "too_close_to_tell": 3}}, "PBEsol against r²SCAN": {"on_each_member's_sign": {"agree": 7, "disagree": 0}, "on_each_pair's_order": {"agree": 15, "disagree": 2, "too_close_to_tell": 4}, "mean_difference": 0.157, "mean_absolute_difference_as_percent_of_the_mean_size": 12.3, "mean_absolute_difference_in_changes_between_members_as_percent_of_their_mean_size": 64.4}, "RPBE against r²SCAN": {"on_each_member's_sign": {"agree": 7, "disagree": 0}, "on_each_pair's_order": {"agree": 16, "disagree": 2, "too_close_to_tell": 3}, "mean_difference": 0.102, "mean_absolute_difference_as_percent_of_the_mean_size": 9.0, "mean_absolute_difference_in_changes_between_members_as_percent_of_their_mean_size": 62.7}, "PBEsol+SOC against r²SCAN": {"on_each_member's_sign": {"agree": 5, "disagree": 0}, "on_each_pair's_order": {"agree": 3, "disagree": 4, "too_close_to_tell": 3}, "mean_difference": -0.01, "mean_absolute_difference_as_percent_of_the_mean_size": 11.1, "mean_absolute_difference_in_changes_between_members_as_percent_of_their_mean_size": 125.9}}}, {"quantity": "the excess energy over the bulk and any surplus element, for the nominal surface, in J/m²", "methods_and_checks": [{"for": ["0.44 nm, of Os3", "2.12 nm, of Os69"], "about": "Plane-wave DFT in VASP, for perfect, free-standing cuts through the crystal, relaxed in r²SCAN in their shortest repeat, and scaled to each other method's lattice. Sizes are nominal. The ballistic conductance counts the open channels at 300 K, and isn't a resistivity. It hasn't been checked against measurements."}, {"for": ["0.63 nm, of Os6", "0.81 nm, of Os10", "0.96 nm, of Os14", "1.23 nm, of Os23", "1.53 nm, of Os36"], "about": "Plane-wave DFT in VASP, for perfect, free-standing cuts through the crystal, relaxed in r²SCAN in their shortest repeat, and scaled to each other method's lattice. PBEsol+SOC has spin–orbit coupling. Sizes are nominal. The ballistic conductance counts the open channels at 300 K, and isn't a resistivity. It hasn't been checked against measurements."}], "members": [{"member": "0.44 nm, of Os3", "note": "It has moments in r²SCAN, unlike the bulk in these runs. r²SCAN tends to overestimate a metal's moments, so they may be too large or spurious. In r²SCAN two starts ended in different states of the spins, and this is the lowest that we found. In r²SCAN a start from larger moments didn't settle or gave no result.", "r²SCAN": 3.97, "PBEsol": 4.29, "RPBE": 3.48}, {"member": "0.63 nm, of Os6", "note": "The largest moment in r²SCAN was 0.20 μB in the relaxation, and 0.04 μB in a final run from those moments, with a narrower smearing and denser k-points, so the moments are unsure. In r²SCAN two starts ended in different states of the spins. ", "r²SCAN": 3.81, "PBEsol": 4.01, "RPBE": 3.27}, {"member": "0.81 nm, of Os10", "note": "It has moments in r²SCAN, unlike the bulk in these runs. r²SCAN tends to overestimate a metal's moments, so they may be too large or spurious. The methods differ by over half on the largest moment, which is part of their spread. Its moments gain only 24 meV, on few k-points, and weren't checked on denser ones, which removed some such gains in other wires.", "r²SCAN": 3.93, "PBEsol": 4.13, "RPBE": 3.41}, {"member": "0.96 nm, of Os14", "note": "It has moments in r²SCAN, unlike the bulk in these runs. r²SCAN tends to overestimate a metal's moments, so they may be too large or spurious. The methods differ by over half on the largest moment, which is part of their spread. In r²SCAN two starts ended in different states of the spins, and this is the lowest that we found.", "r²SCAN": 3.85, "PBEsol": 4.04, "RPBE": 3.33}, {"member": "1.23 nm, of Os23", "note": "It has moments in r²SCAN, unlike the bulk in these runs. r²SCAN tends to overestimate a metal's moments, so they may be too large or spurious. The methods differ by over half on the largest moment, which is part of their spread. Its moments gain only 6 meV, on few k-points, and weren't checked on denser ones, which removed some such gains in other wires.", "r²SCAN": 3.75, "PBEsol": 3.95, "RPBE": 3.25}, {"member": "1.53 nm, of Os36", "r²SCAN": 3.78, "PBEsol": 3.97, "RPBE": 3.28}, {"member": "2.12 nm, of Os69", "r²SCAN": 3.71, "PBEsol": 3.91, "RPBE": 3.22}], "agreement": {"margin": 0.03, "all methods": {"on_each_member's_sign": {"agree": 7, "disagree": 0}, "on_each_pair's_order": {"agree": 16, "disagree": 0, "too_close_to_tell": 5}}, "PBEsol against r²SCAN": {"on_each_member's_sign": {"agree": 7, "disagree": 0}, "on_each_pair's_order": {"agree": 18, "disagree": 0, "too_close_to_tell": 3}, "mean_difference": 0.214, "mean_absolute_difference_as_percent_of_the_mean_size": 5.6, "mean_absolute_difference_in_changes_between_members_as_percent_of_their_mean_size": 33.9}, "RPBE against r²SCAN": {"on_each_member's_sign": {"agree": 7, "disagree": 0}, "on_each_pair's_order": {"agree": 17, "disagree": 0, "too_close_to_tell": 4}, "mean_difference": -0.509, "mean_absolute_difference_as_percent_of_the_mean_size": 13.3, "mean_absolute_difference_in_changes_between_members_as_percent_of_their_mean_size": 19.0}}}]}